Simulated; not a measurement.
{"material": "I4₁/amd ScVO₄(100) on P-4m2 InGaSb₂(100) [zincblende (110)]", "family": "junctions of semiconductors and insulators", "design": {"substrate": "InGaSb2", "film": "ScVO4", "fit": 1}, "method": "One abrupt interface between two stoichiometric slabs in vacuum, at 0 K, with the film strained to the substrate. Indices are on the axes of each space group's standard setting. Each crystal was relaxed beforehand in r²SCAN+rVV10 in VASP. The learned potential PET-MAD ranked its faces and endings, and with D3 chose the arrangement, and but for magnetic metals and some other magnets set the film's thinning and inner displacements and each slab's far face, which DFT holds as they are. r²SCAN+rVV10 in our DFT code (PAW, 480 eV, dipole correction) relaxed up to 6 Å on each side of the interface, and the same atoms of each slab alone, for up to three pairs of endings. The values are those of the pair with the highest work of separation less the cost of its two cuts, which is the potential's less what the bare slabs gain in DFT. Band edges are those of the unstrained bulk crystals in HSE06, plus any spin–orbit shift from r²SCAN in VASP, lined up by the atoms' potentials in each slab's middle, and followed to the interface along any field there.", "check_against_measurements": {"summary": "The valence offsets were compared with published measurements on 103 pairs, whatever face was measured, and the conduction offsets on 40, many of them derived from measured gaps. They were 0.91 and 0.93 eV off (root mean square). Half of the valence offsets were within 0.38 eV, but 19 missed by over 1 eV, and the worst by 3.9 eV. Sorted afterwards, those with a face that is said to be made neutral by a partly filled plane, or with a warning of a field, did no better than predicting no change, and those with a gap of over 6 eV were about 1.2 eV off. The work and the dipole are unchecked. About a fifth of the library was added after this comparison: most of its magnets, ordered alloys and semimetals, every crystal of over 24 atoms, and those with Pr, Nd or a noble gas.", "properties": {"valence offset": {"bar": "missed, with a mean error in a change of 0.92 eV, against a bar of 0.35 and 1.76 for predicting no change", "least_change_taken_as_resolved": "0.95 eV"}, "conduction offset": {"bar": "missed, with a mean error in a change of 0.70 eV, against a bar of 0.35 and 1.42 for predicting no change", "least_change_taken_as_resolved": "0.95 eV"}}}, "warnings": ["Under this face, InGaSb₂'s ordered cell has planes with unlike shares of In and Ga, where a random alloy's are alike. So its bare levels and the values belong to this ordering and ending, and needn't be the alloy's.", "InGaSb₂ is a small ordered cell, which stands for a crystal whose mixed atoms are usually disordered. Its gap and band edges may differ from a random one's by a few tenths of an eV.", "Nothing tests how far the two crystals would react in time, or whether this interface could be grown. Other faces, endings or oxygen contents can give very different values."], "caution": "Some of these results are doubtful; see the notes after them.", "substrate": {"formula": "InGaSb2", "space_group": "P-4m2", "lattice_lengths_A": [4.445, 4.445, 6.388], "face": "(100)", "cells_in_the_ending": 1, "outer_planes_before_relaxing": "InSb, GaSb at 2.2 Å", "on_the_relaxed_bare_face": "each element's outermost atom lies at a depth of 0.0 Å for Sb, 0.7 Å for In and 2.4 Å for Ga", "hse06_gap_eV": 0.11, "r2scan_rvv10_gap_without_spin_orbit_coupling_eV": 0.06, "spin_orbit_coupling_included": true, "bare_ionisation_energy_eV": 4.44, "bare_electron_affinity_eV": 4.33}, "film": {"formula": "ScVO4", "space_group": "I4_1/amd", "lattice_lengths_A": [6.775, 6.775, 6.118], "face": "(100)", "cells_in_the_ending": 1, "outer_planes_before_relaxing": "O₂, Sc₂V₂O₄ at 1.3 Å, O₂ at 2.6 Å", "on_the_relaxed_bare_face": "each element's outermost atom lies at a depth of 0.0 Å for O, 1.2 Å for V and 1.4 Å for Sc", "note": "The lattice lengths are the unstrained crystal's, and the bare levels the strained film's.", "hse06_gap_eV": 4.14, "r2scan_rvv10_gap_without_spin_orbit_coupling_eV": 2.99, "spin_orbit_coupling_included": false, "bare_ionisation_energy_eV": 8.86, "bare_electron_affinity_eV": 4.72}, "fit": "2 cells of ScVO₄(100) on 3 of InGaSb₂(100), with [001] along [001], in 85.2 Å² and 204 atoms; the film is strained by +4.4% and −1.6% in the plane and −0.8% along its normal", "values": {"valence_offset_eV": -4.02, "conduction_offset_eV": 0.01, "work_of_separation_J_per_m2": 0.64, "shortest_distance_across_A": 2.23, "interface_dipole_eV": 0.4, "alignment": "between types I and II, as the two conduction edges are nearly level"}, "standard_errors": {"valence_offset_eV": 0.2, "conduction_offset_eV": 0.2, "interface_dipole_eV": 0.2}, "definitions": {"valence_offset_eV": "The film's valence edge less the substrate's.", "conduction_offset_eV": "The film's conduction edge less the substrate's.", "work_of_separation_J_per_m2": "The energy to part the interface into two relaxed slabs, with the film still strained.", "shortest_distance_across_A": "The shortest distance between an atom of the substrate and one of the film.", "interface_dipole_eV": "How far joining raises the film's levels against the substrate's, from where a common vacuum level puts them.", "standard_errors": "Rough allowances for tied endings, a field in a slab, charge in r²SCAN's bands or a semimetal's gap on the k-mesh. They aren't statistical, and leave out the method's own error."}, "search": ["the learned potential PET-MAD, with D3's dispersion, relaxed 32 placings of 2 pairs of endings, and has a work of separation of 0.69 J/m² for this one", "InGaSb₂ ends, before relaxing and in one cell of its face, in InSb, GaSb at 2.2 Å", "ScVO₄ ends, before relaxing and in one cell of its face, in O₂, Sc₂V₂O₄ at 1.3 Å, O₂ at 2.6 Å", "InGaSb₂'s indices are on its ordered cell's axes, and its (100) is the (110) face of its parent zincblende"], "other_endings": ["in the same DFT with InGaSb₂ ending in GaSb, InSb at 2.2 Å, which ranks 0.05 J/m² behind: valence offset −3.99 eV, conduction offset +0.03 eV, dipole +0.28 eV and work of separation 0.60 J/m², with a bare ionisation energy of 4.59 eV for InGaSb₂ and O–Ga nearest across (its joined cell's furthest atom, of O, moved 0.58 Å; less sure, for charge in r²SCAN's own bands)"], "bonding": "shortest distance across 2.23 Å (O–In, the film's atom first); contacts within 1.17 times their covalent radii and 0.7 Å of both atoms' shortest: O–In 3.5 per nm² at 2.23–2.31 Å, Sc–Sb 3.5 per nm² at 3.23–3.42 Å", "structure": {"cell_A": [[0.0, 6.388, 0.0], [-13.334, 0.0, 0.0], [0.0, 0.0, 56.0]], "symbols": "Ga Sb In Sb Ga Sb In Sb Ga Sb In Sb Ga Sb In Sb Ga Sb In Sb Ga Sb In Sb Ga Sb In Sb Ga Sb In Sb Ga Sb In Sb Ga Sb In Sb Ga Sb In Sb Ga Sb In Sb Ga Sb In Sb Ga Sb In Sb Ga Sb In Sb O O Sc Sc V V O O O O O O O O Sc Sc V V O O O O O O O O Sc Sc V V O O O O O O O O Sc Sc V V O O O O O O O O Sc Sc V V O O O O O O O O Sc Sc V V O O O O O O O O Sc Sc V V O O O O O O O O Sc Sc V V O O O O O O O O Sc Sc V V O O O O O O O O Sc Sc V V O O O O O O O O Sc Sc V V O O O O O O O O Sc Sc V V O O O O O O", "substrate_atoms": 60, "positions_from_the_learned_potential_A": [[-6.67, 2.76, 8.17], [-8.89, 1.56, 7.31], [-8.89, 0.08, 9.74], [-6.67, 4.74, 9.9], [-6.67, 3.19, 12.07], [-8.89, 1.71, 12.07], [-8.89, 0.0, 14.29], [-6.67, 4.68, 14.29], [-6.67, 3.19, 16.51], [-8.89, 1.71, 16.51], [-8.89, 0.0, 18.73], [-6.67, 4.68, 18.73], [-6.67, 3.19, 20.96], [-8.89, 1.71, 20.96], [-8.89, 6.38, 23.19], [-6.66, 4.68, 23.15], [-6.64, 3.24, 25.41], [-8.89, 1.76, 25.34], [-8.9, 6.19, 27.32], [-6.7, 4.52, 27.66], [-2.23, 2.76, 8.17], [-4.45, 1.56, 7.31], [-4.44, 0.08, 9.74], [-2.22, 4.74, 9.9], [-2.22, 3.19, 12.07], [-4.44, 1.71, 12.07], [-4.44, 0.0, 14.29], [-2.22, 4.68, 14.29], [-2.22, 3.19, 16.51], [-4.44, 1.71, 16.51], [-4.44, 0.0, 18.73], [-2.22, 4.68, 18.73], [-2.22, 3.19, 20.96], [-4.44, 1.71, 20.96], [-4.43, 0.01, 23.21], [-2.22, 4.67, 23.18], [-2.24, 3.29, 25.49], [-4.43, 1.76, 25.4], [-4.55, 6.27, 27.47], [-2.26, 4.63, 27.75], [-11.11, 2.76, 8.17], [-0.0, 1.56, 7.31], [-13.33, 0.08, 9.74], [-11.11, 4.74, 9.9], [-11.11, 3.19, 12.07], [0.0, 1.71, 12.07], [0.0, 0.0, 14.29], [-11.11, 4.68, 14.29], [-11.11, 3.19, 16.51], [0.0, 1.71, 16.51], [0.0, 0.0, 18.73], [-11.11, 4.68, 18.73], [-11.11, 3.19, 20.96], [0.0, 1.71, 20.96], [-0.02, 0.03, 23.22], [-11.13, 4.69, 23.15], [-11.13, 3.24, 25.4], [-0.02, 1.76, 25.42], [-13.26, 6.18, 27.42], [-11.08, 4.48, 27.67], [-2.31, 3.82, 48.69], [-5.63, 4.54, 48.69], [-5.63, 6.32, 47.33], [-2.3, 2.0, 47.33], [-2.3, 4.99, 47.54], [-5.63, 3.35, 47.54], [-3.6, 6.11, 47.6], [-4.33, 2.24, 47.62], [-0.99, 6.12, 47.61], [-0.28, 2.26, 47.62], [-5.63, 4.48, 46.17], [-2.3, 3.86, 46.17], [-5.64, 0.66, 45.4], [-2.3, 1.31, 45.4], [-2.3, 3.44, 44.13], [-5.63, 4.89, 44.12], [-5.64, 1.77, 44.11], [-2.3, 0.19, 44.11], [-0.26, 2.9, 44.11], [-1.01, 5.45, 44.11], [-4.34, 2.89, 44.11], [-3.6, 5.46, 44.12], [-2.29, 1.29, 42.81], [-5.64, 0.68, 42.8], [-2.32, 3.88, 42.07], [-5.62, 4.48, 42.07], [-5.64, 0.21, 40.76], [-2.3, 1.73, 40.76], [-2.29, 4.97, 40.75], [-5.64, 3.38, 40.76], [-3.59, 6.08, 40.75], [-4.35, 2.27, 40.75], [-1.0, 6.1, 40.76], [-0.27, 2.25, 40.76], [-5.63, 4.48, 39.45], [-2.31, 3.87, 39.44], [-5.65, 0.68, 38.71], [-2.28, 1.28, 38.71], [-2.31, 3.4, 37.4], [-5.63, 4.93, 37.4], [-5.63, 1.77, 37.39], [-2.31, 0.19, 37.4], [-0.26, 2.88, 37.39], [-1.01, 5.47, 37.39], [-4.34, 2.91, 37.4], [-3.61, 5.45, 37.4], [-2.29, 1.29, 36.09], [-5.64, 0.68, 36.08], [-2.32, 3.88, 35.35], [-5.62, 4.48, 35.35], [-5.62, 0.28, 34.03], [-2.3, 1.77, 34.1], [-2.31, 4.99, 34.05], [-5.64, 3.38, 34.07], [-3.6, 6.12, 34.02], [-4.36, 2.25, 34.02], [-1.0, 6.1, 34.03], [-0.26, 2.28, 34.03], [-5.65, 4.52, 32.78], [-2.31, 3.91, 32.73], [-5.67, 0.66, 31.86], [-2.28, 1.39, 32.01], [-2.22, 3.24, 30.77], [-5.63, 4.9, 30.85], [-5.59, 1.83, 30.59], [-2.34, 0.25, 30.7], [-0.12, 3.05, 30.61], [-1.08, 5.44, 30.7], [-4.35, 3.05, 30.69], [-3.73, 5.65, 30.6], [-2.24, 1.4, 29.49], [-5.48, 0.95, 29.17], [-8.97, 3.82, 48.69], [-12.3, 4.54, 48.69], [-12.3, 6.32, 47.33], [-8.97, 2.0, 47.33], [-8.96, 4.99, 47.54], [-12.3, 3.35, 47.54], [-10.27, 6.11, 47.6], [-10.99, 2.24, 47.62], [-7.66, 6.12, 47.61], [-6.95, 2.26, 47.62], [-12.3, 4.48, 46.17], [-8.96, 3.86, 46.17], [-12.31, 0.66, 45.4], [-8.96, 1.31, 45.4], [-8.97, 3.44, 44.13], [-12.3, 4.89, 44.12], [-12.3, 1.77, 44.11], [-8.97, 0.19, 44.11], [-6.93, 2.9, 44.11], [-7.67, 5.45, 44.11], [-11.01, 2.89, 44.11], [-10.26, 5.46, 44.12], [-8.96, 1.29, 42.81], [-12.31, 0.68, 42.8], [-8.99, 3.88, 42.07], [-12.28, 4.48, 42.07], [-12.31, 0.21, 40.76], [-8.97, 1.73, 40.76], [-8.96, 4.97, 40.75], [-12.31, 3.38, 40.76], [-10.26, 6.08, 40.75], [-11.01, 2.27, 40.75], [-7.67, 6.1, 40.76], [-6.94, 2.25, 40.76], [-12.29, 4.48, 39.45], [-8.98, 3.87, 39.44], [-12.32, 0.68, 38.71], [-8.95, 1.28, 38.71], [-8.97, 3.4, 37.4], [-12.3, 4.93, 37.4], [-12.29, 1.77, 37.39], [-8.98, 0.19, 37.4], [-6.92, 2.88, 37.39], [-7.68, 5.47, 37.39], [-11.0, 2.91, 37.4], [-10.27, 5.45, 37.4], [-8.96, 1.29, 36.09], [-12.31, 0.68, 36.08], [-8.99, 3.88, 35.35], [-12.28, 4.48, 35.35], [-12.31, 0.27, 34.07], [-8.97, 1.71, 34.05], [-8.97, 4.98, 34.08], [-12.29, 3.38, 34.05], [-10.26, 6.11, 34.02], [-11.01, 2.24, 34.02], [-7.67, 6.09, 34.04], [-6.93, 2.25, 34.03], [-12.27, 4.49, 32.74], [-8.98, 3.82, 32.8], [-12.34, 0.67, 31.93], [-8.91, 1.32, 31.91], [-8.94, 3.39, 30.89], [-12.4, 5.11, 30.82], [-12.28, 1.78, 30.6], [-8.98, 0.09, 30.68], [-6.93, 2.9, 30.63], [-7.69, 5.33, 30.73], [-10.84, 2.64, 30.55], [-10.28, 5.34, 30.74], [-8.92, 0.91, 29.23], [-12.47, 0.61, 29.36]], "relaxed_positions_A": [[-6.67, 2.76, 8.17], [-8.89, 1.56, 7.31], [-8.89, 0.08, 9.74], [-6.67, 4.74, 9.9], [-6.67, 3.19, 12.07], [-8.89, 1.71, 12.07], [-8.89, 0.0, 14.29], [-6.67, 4.68, 14.29], [-6.67, 3.19, 16.51], [-8.89, 1.71, 16.51], [-8.89, 0.0, 18.73], [-6.67, 4.68, 18.73], [-6.67, 3.19, 20.96], [-8.89, 1.71, 20.96], [-8.89, 6.38, 23.18], [-6.66, 4.69, 23.16], [-6.66, 3.22, 25.39], [-8.89, 1.75, 25.36], [-8.9, 6.18, 27.33], [-6.7, 4.49, 27.68], [-2.23, 2.76, 8.17], [-4.45, 1.56, 7.31], [-4.44, 0.08, 9.74], [-2.22, 4.74, 9.9], [-2.22, 3.19, 12.07], [-4.44, 1.71, 12.07], [-4.44, 0.0, 14.29], [-2.22, 4.68, 14.29], [-2.22, 3.19, 16.51], [-4.44, 1.71, 16.51], [-4.44, 0.0, 18.73], [-2.22, 4.68, 18.73], [-2.22, 3.19, 20.96], [-4.44, 1.71, 20.96], [-4.43, 0.02, 23.2], [-2.22, 4.68, 23.18], [-2.23, 3.27, 25.46], [-4.43, 1.76, 25.41], [-4.54, 6.24, 27.43], [-2.26, 4.58, 27.76], [-11.11, 2.76, 8.17], [-0.0, 1.56, 7.31], [-13.33, 0.08, 9.74], [-11.11, 4.74, 9.9], [-11.11, 3.19, 12.07], [0.0, 1.71, 12.07], [0.0, 0.0, 14.29], [-11.11, 4.68, 14.29], [-11.11, 3.19, 16.51], [0.0, 1.71, 16.51], [0.0, 0.0, 18.73], [-11.11, 4.68, 18.73], [-11.11, 3.19, 20.96], [0.0, 1.71, 20.96], [-0.02, 0.02, 23.21], [-11.13, 4.69, 23.16], [-11.12, 3.21, 25.38], [-0.02, 1.76, 25.43], [-13.28, 6.16, 27.4], [-11.09, 4.45, 27.69], [-2.31, 3.82, 48.69], [-5.63, 4.54, 48.68], [-5.63, 6.32, 47.32], [-2.3, 2.0, 47.32], [-2.3, 4.99, 47.53], [-5.63, 3.36, 47.53], [-3.6, 6.12, 47.59], [-4.32, 2.24, 47.61], [-0.99, 6.12, 47.6], [-0.28, 2.26, 47.61], [-5.63, 4.48, 46.16], [-2.3, 3.86, 46.16], [-5.64, 0.66, 45.4], [-2.3, 1.31, 45.39], [-2.3, 3.44, 44.12], [-5.63, 4.9, 44.12], [-5.64, 1.77, 44.1], [-2.3, 0.19, 44.1], [-0.26, 2.9, 44.1], [-1.01, 5.45, 44.1], [-4.34, 2.89, 44.1], [-3.6, 5.46, 44.11], [-2.29, 1.29, 42.8], [-5.64, 0.68, 42.79], [-2.32, 3.88, 42.06], [-5.62, 4.48, 42.06], [-5.64, 0.21, 40.75], [-2.3, 1.73, 40.75], [-2.29, 4.97, 40.75], [-5.64, 3.38, 40.75], [-3.59, 6.08, 40.74], [-4.34, 2.27, 40.75], [-1.0, 6.1, 40.75], [-0.27, 2.25, 40.75], [-5.62, 4.48, 39.44], [-2.31, 3.87, 39.43], [-5.65, 0.69, 38.7], [-2.28, 1.28, 38.7], [-2.3, 3.4, 37.39], [-5.63, 4.93, 37.39], [-5.63, 1.77, 37.39], [-2.31, 0.19, 37.39], [-0.25, 2.88, 37.38], [-1.01, 5.47, 37.39], [-4.33, 2.91, 37.39], [-3.6, 5.45, 37.39], [-2.29, 1.29, 36.08], [-5.64, 0.68, 36.07], [-2.32, 3.88, 35.34], [-5.62, 4.48, 35.34], [-5.62, 0.26, 33.98], [-2.3, 1.79, 34.06], [-2.3, 4.99, 34.04], [-5.64, 3.38, 34.05], [-3.6, 6.11, 34.02], [-4.35, 2.26, 34.02], [-0.99, 6.09, 34.04], [-0.27, 2.29, 34.03], [-5.65, 4.52, 32.77], [-2.31, 3.91, 32.72], [-5.65, 0.67, 31.9], [-2.28, 1.38, 32.01], [-2.22, 3.27, 30.71], [-5.63, 4.91, 30.79], [-5.59, 1.82, 30.6], [-2.33, 0.25, 30.7], [-0.12, 3.05, 30.61], [-1.07, 5.45, 30.71], [-4.35, 3.04, 30.66], [-3.72, 5.64, 30.62], [-2.24, 1.4, 29.48], [-5.52, 0.87, 29.24], [-8.97, 3.82, 48.69], [-12.3, 4.54, 48.68], [-12.3, 6.32, 47.32], [-8.97, 2.0, 47.32], [-8.96, 4.99, 47.53], [-12.3, 3.36, 47.53], [-10.27, 6.12, 47.59], [-10.99, 2.24, 47.61], [-7.66, 6.12, 47.6], [-6.95, 2.26, 47.61], [-12.3, 4.48, 46.16], [-8.96, 3.86, 46.16], [-12.31, 0.66, 45.4], [-8.96, 1.31, 45.39], [-8.97, 3.44, 44.12], [-12.3, 4.9, 44.12], [-12.3, 1.77, 44.1], [-8.96, 0.19, 44.1], [-6.93, 2.9, 44.1], [-7.67, 5.45, 44.1], [-11.01, 2.89, 44.1], [-10.26, 5.46, 44.11], [-8.96, 1.29, 42.8], [-12.31, 0.68, 42.79], [-8.98, 3.88, 42.06], [-12.28, 4.48, 42.06], [-12.3, 0.21, 40.75], [-8.97, 1.73, 40.75], [-8.96, 4.97, 40.75], [-12.31, 3.38, 40.75], [-10.25, 6.08, 40.74], [-11.01, 2.27, 40.75], [-7.67, 6.1, 40.75], [-6.94, 2.25, 40.75], [-12.29, 4.48, 39.44], [-8.98, 3.87, 39.43], [-12.32, 0.69, 38.7], [-8.95, 1.28, 38.7], [-8.97, 3.4, 37.39], [-12.3, 4.93, 37.39], [-12.29, 1.77, 37.39], [-8.97, 0.19, 37.39], [-6.92, 2.88, 37.38], [-7.68, 5.47, 37.39], [-11.0, 2.91, 37.39], [-10.27, 5.45, 37.39], [-8.96, 1.29, 36.08], [-12.31, 0.68, 36.07], [-8.98, 3.88, 35.34], [-12.28, 4.48, 35.34], [-12.31, 0.25, 34.03], [-8.97, 1.75, 34.01], [-8.97, 4.99, 34.07], [-12.29, 3.39, 34.03], [-10.26, 6.11, 34.02], [-11.01, 2.25, 34.02], [-7.66, 6.09, 34.04], [-6.93, 2.26, 34.04], [-12.27, 4.5, 32.73], [-8.97, 3.82, 32.81], [-12.34, 0.67, 31.95], [-8.91, 1.33, 31.94], [-8.94, 3.41, 30.87], [-12.39, 5.11, 30.78], [-12.28, 1.77, 30.61], [-8.97, 0.1, 30.72], [-6.95, 2.87, 30.67], [-7.69, 5.34, 30.76], [-10.83, 2.63, 30.59], [-10.27, 5.34, 30.77], [-8.92, 0.92, 29.26], [-12.45, 0.6, 29.38]], "largest_force_eV_per_A": 0.031}, "notes_on_the_results": {"warnings": ["r²SCAN inverts InGaSb₂'s bands, at least with spin–orbit coupling, so its shifts are those of its p and s levels at Γ, which were told apart once beforehand. Its edges are less sure for that.", "In r²SCAN's narrower gaps the two crystals' bands overlap, so charge that passes between them may make the offsets too small."]}, "run_times": ["structure search with the learned potential PET-MAD and D3 (204 atoms): 550 s on 16 vCPUs (AMD EPYC).", "r²SCAN+rVV10 potentials and edges of a bulk crystal in our DFT code, 2 runs (4 to 12 atoms): 4 to 7 s each on 16 vCPUs (AMD EPYC).", "HSE06 band edges of a bulk crystal in our DFT code, 2 runs (4 to 12 atoms): 6 to 10 s each on 16 vCPUs (AMD EPYC).", "r²SCAN+rVV10 relaxation of a slab in our DFT code, 5 runs (60 to 204 atoms): 103 to 1,426 s each on 16 vCPUs (AMD EPYC, Intel Xeon).", "r²SCAN+rVV10 single point of a slab in our DFT code, 5 runs (60 to 204 atoms): 43 to 444 s each on 16 vCPUs (AMD EPYC, Intel Xeon)."]}